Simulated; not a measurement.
{"series": "Wet etching by water, helped by NH₃, with 3 further water molecules: Ge–H, with H or GeH₃ on the centre", "what_changes": "the number of GeH₃ groups on the centre", "about": "These values are gathered from the members' own records, and the series may have further members that aren't given here. A pair of members is compared in the methods that have both. The methods disagree on it if two put it in opposite orders, each by more than any stated margin, and it's otherwise too close to tell if one is within that margin. Signs are counted likewise. A percentage is null where the mean size is within the margin. Agreement between methods doesn't show that they're right.", "quantities": [{"quantity": "the free-energy barrier at 25 °C, in kJ/mol, as the largest rise from the separate reactants, their complex or an intermediate", "methods_and_checks": ["Each cluster is a free molecule, whose name gives the bond that breaks after a dash, or as atoms 1 and 2 of its SMILES, and one step's rate isn't a film's etch rate. The functionals' values are def2-TZVPD single points by PySCF 2.15.1, in SMD water unless another continuum is named, on B3LYP-D4's structures, which a learned potential proposed, and with B3LYP-D4's vibrations. Any CCSD(T) is Psi4 1.11's DLPNO, with MP2's correction to the basis limit and ωB97M-V's solvation. The separate reactants are the cluster alone, and the etchant with its waters, each at 1 mol/L but for water, which is pure. Every method's barrier is along the path whose top is the lowest found by ωB97M-V, though it may start from a minimum beside that path, and every method's highest free energy is on that same path, which needn't be the lowest by the other methods. These calculations missed their check against measurements. ωB97M-V's barriers are 13 kJ/mol (17%) off on average for molecules in water, and order 49 of 53 clearly different pairs rightly, but its differences are about as far off as the measured ones are large. Against films' etch rates it's 27 kJ/mol (30%) off for Si, Ge and their compounds, and 44 (54%) too low for metals' oxides. It orders only 24 of 35 clear pairs of films rightly, and wrongly makes nitride faster than silica in dilute HF, and Ge slower than Si in H₂O₂.", "Water's own path also runs in such a bath, so a barrier above water's doesn't mean that this etchant slows the step."], "members": [{"member": "GeH₃–H", "note": "Direct.", "ωB97M-V": 151.0, "PBE0-D3(BJ)": 137.3, "r²SCAN-D4": 127.7, "LC-ωPBE-D3(BJ)": 150.5, "CCSD(T)": 165.1, "ωB97M-V in C-PCM": 153.0}, {"member": "GeH₂(GeH₃)–H", "note": "Direct.", "ωB97M-V": 149.9, "PBE0-D3(BJ)": 138.4, "r²SCAN-D4": 131.1, "LC-ωPBE-D3(BJ)": 147.4, "ωB97M-V in C-PCM": 159.4}, {"member": "GeH(GeH₃)₂–H", "note": "Direct.", "ωB97M-V": 149.1, "PBE0-D3(BJ)": 137.4, "r²SCAN-D4": 128.1, "LC-ωPBE-D3(BJ)": 147.0, "ωB97M-V in C-PCM": 151.1}, {"member": "Ge(GeH₃)₃–H", "note": "Direct.", "ωB97M-V": 150.2, "PBE0-D3(BJ)": 136.1, "r²SCAN-D4": 126.9, "LC-ωPBE-D3(BJ)": 146.9, "ωB97M-V in C-PCM": 159.2}], "agreement": {"margin": 4.0, "all methods": {"on_each_member's_sign": {"agree": 4, "disagree": 0}, "on_each_pair's_order": {"agree": 0, "disagree": 0, "too_close_to_tell": 6}}, "PBE0-D3(BJ) against ωB97M-V": {"on_each_member's_sign": {"agree": 4, "disagree": 0}, "on_each_pair's_order": {"agree": 0, "disagree": 0, "too_close_to_tell": 6}, "mean_difference": -12.7, "mean_absolute_difference_as_percent_of_the_mean_size": 8.5, "mean_absolute_difference_in_changes_between_members_as_percent_of_their_mean_size": null}, "r²SCAN-D4 against ωB97M-V": {"on_each_member's_sign": {"agree": 4, "disagree": 0}, "on_each_pair's_order": {"agree": 0, "disagree": 0, "too_close_to_tell": 6}, "mean_difference": -21.6, "mean_absolute_difference_as_percent_of_the_mean_size": 14.4, "mean_absolute_difference_in_changes_between_members_as_percent_of_their_mean_size": null}, "LC-ωPBE-D3(BJ) against ωB97M-V": {"on_each_member's_sign": {"agree": 4, "disagree": 0}, "on_each_pair's_order": {"agree": 0, "disagree": 0, "too_close_to_tell": 6}, "mean_difference": -2.1, "mean_absolute_difference_as_percent_of_the_mean_size": 1.4, "mean_absolute_difference_in_changes_between_members_as_percent_of_their_mean_size": null}, "ωB97M-V in C-PCM against ωB97M-V": {"on_each_member's_sign": {"agree": 4, "disagree": 0}, "on_each_pair's_order": {"agree": 0, "disagree": 0, "too_close_to_tell": 6}, "mean_difference": 5.62, "mean_absolute_difference_as_percent_of_the_mean_size": 3.7, "mean_absolute_difference_in_changes_between_members_as_percent_of_their_mean_size": null}}}, {"quantity": "the path's highest free energy above the separate reactants at 25 °C, in kJ/mol", "methods_and_checks": ["Each cluster is a free molecule, whose name gives the bond that breaks after a dash, or as atoms 1 and 2 of its SMILES, and one step's rate isn't a film's etch rate. The functionals' values are def2-TZVPD single points by PySCF 2.15.1, in SMD water unless another continuum is named, on B3LYP-D4's structures, which a learned potential proposed, and with B3LYP-D4's vibrations. Any CCSD(T) is Psi4 1.11's DLPNO, with MP2's correction to the basis limit and ωB97M-V's solvation. The separate reactants are the cluster alone, and the etchant with its waters, each at 1 mol/L but for water, which is pure. Every method's barrier is along the path whose top is the lowest found by ωB97M-V, though it may start from a minimum beside that path, and every method's highest free energy is on that same path, which needn't be the lowest by the other methods. These calculations missed their check against measurements. ωB97M-V's barriers are 13 kJ/mol (17%) off on average for molecules in water, and order 49 of 53 clearly different pairs rightly, but its differences are about as far off as the measured ones are large. Against films' etch rates it's 27 kJ/mol (30%) off for Si, Ge and their compounds, and 44 (54%) too low for metals' oxides. It orders only 24 of 35 clear pairs of films rightly, and wrongly makes nitride faster than silica in dilute HF, and Ge slower than Si in H₂O₂.", "Water's own path also runs in such a bath, so a barrier above water's doesn't mean that this etchant slows the step."], "members": [{"member": "GeH₃–H", "ωB97M-V": 151.0, "PBE0-D3(BJ)": 137.3, "r²SCAN-D4": 127.7, "LC-ωPBE-D3(BJ)": 150.5, "CCSD(T)": 165.1, "ωB97M-V in C-PCM": 153.0}, {"member": "GeH₂(GeH₃)–H", "ωB97M-V": 149.9, "PBE0-D3(BJ)": 138.4, "r²SCAN-D4": 131.1, "LC-ωPBE-D3(BJ)": 147.4, "ωB97M-V in C-PCM": 159.4}, {"member": "GeH(GeH₃)₂–H", "ωB97M-V": 149.1, "PBE0-D3(BJ)": 137.4, "r²SCAN-D4": 128.1, "LC-ωPBE-D3(BJ)": 147.0, "ωB97M-V in C-PCM": 151.1}, {"member": "Ge(GeH₃)₃–H", "ωB97M-V": 150.2, "PBE0-D3(BJ)": 136.1, "r²SCAN-D4": 126.9, "LC-ωPBE-D3(BJ)": 146.9, "ωB97M-V in C-PCM": 159.2}], "agreement": {"margin": 4.0, "all methods": {"on_each_member's_sign": {"agree": 4, "disagree": 0}, "on_each_pair's_order": {"agree": 0, "disagree": 0, "too_close_to_tell": 6}}, "PBE0-D3(BJ) against ωB97M-V": {"on_each_member's_sign": {"agree": 4, "disagree": 0}, "on_each_pair's_order": {"agree": 0, "disagree": 0, "too_close_to_tell": 6}, "mean_difference": -12.7, "mean_absolute_difference_as_percent_of_the_mean_size": 8.5, "mean_absolute_difference_in_changes_between_members_as_percent_of_their_mean_size": null}, "r²SCAN-D4 against ωB97M-V": {"on_each_member's_sign": {"agree": 4, "disagree": 0}, "on_each_pair's_order": {"agree": 0, "disagree": 0, "too_close_to_tell": 6}, "mean_difference": -21.6, "mean_absolute_difference_as_percent_of_the_mean_size": 14.4, "mean_absolute_difference_in_changes_between_members_as_percent_of_their_mean_size": null}, "LC-ωPBE-D3(BJ) against ωB97M-V": {"on_each_member's_sign": {"agree": 4, "disagree": 0}, "on_each_pair's_order": {"agree": 0, "disagree": 0, "too_close_to_tell": 6}, "mean_difference": -2.1, "mean_absolute_difference_as_percent_of_the_mean_size": 1.4, "mean_absolute_difference_in_changes_between_members_as_percent_of_their_mean_size": null}, "ωB97M-V in C-PCM against ωB97M-V": {"on_each_member's_sign": {"agree": 4, "disagree": 0}, "on_each_pair's_order": {"agree": 0, "disagree": 0, "too_close_to_tell": 6}, "mean_difference": 5.62, "mean_absolute_difference_as_percent_of_the_mean_size": 3.7, "mean_absolute_difference_in_changes_between_members_as_percent_of_their_mean_size": null}}}]}